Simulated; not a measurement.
{"formula": "Ca8AuP5", "space_group": "I-4", "property": "elastic stiffness", "method": {"name": "r²SCAN, from the stresses under strains of about 1% with the atoms relaxed, at 0 K", "program": "dft", "known_error": "In our tests of r²SCAN on semiconductors and insulators without moments, the bulk modulus was typically 6% from the measured one (167 crystals), and the shear modulus 4%, mostly too high (57)."}, "notes": ["The constants are the independent ones, in Voigt's notation, with x along a and y in the plane of a and b.", "The first three moduli are a polycrystal's, as Hill's means of Reuss's and Voigt's bounds, and they give the sound speeds and the Debye temperature. The hydrostatic bulk modulus is a single crystal's, in the limit of zero pressure. The minimum conductivity is Cahill's estimate of what vibrations alone would carry in the same solid fully disordered, at high temperature, and isn't the crystal's.", "An elastically stable crystal can still have unstable vibrations.", "The values leave out spin–orbit coupling.", "The remaining notes are on the crystal's structure and ground state.", "The gap in r²SCAN is typically 20 to 30% too narrow, by our tests.", "With spin–orbit coupling a gap in r²SCAN is usually too narrow, so it needn't be nearer the real one than the gap without."], "structure": {"cell": {"a": 8.809, "c": 8.7}, "sites": [["Ca", "8g", 0.0695, 0.1911, 0.3175], ["Ca", "8g", 0.0741, 0.3339, 0.9432], ["Au", "2a", 0, 0, 0], ["P", "2c", 0, 0.5, 0.25], ["P", "8g", 0.1355, 0.2524, 0.6304]], "relaxed_in": "r²SCAN", "starting_structure": "a guess, made by putting other elements into another crystal's structure, and relaxing or resizing it with learned potentials"}, "values": {"bulk_modulus_GPa": 49.3, "shear_modulus_GPa": 30.2, "young_modulus_GPa": 75.2, "poisson_ratio": 0.25, "elastically_stable": true, "elastic_constants_GPa": {"C11": 102, "C12": 19.6, "C13": 22.4, "C33": 112, "C44": 26.9, "C66": 20.4, "C16": -5.4}, "density_g_per_cm3": 3.31, "hydrostatic_bulk_modulus_GPa": 49.3, "bulk_modulus_bounds_GPa": [49.3, 49.4], "shear_modulus_bounds_GPa": [28.8, 31.6], "universal_anisotropy_index": 0.5, "bulk_over_shear_modulus": 1.63, "young_moduli_along_x_y_z_GPa": [93.3, 93.3, 103], "linear_compressibilities_along_x_y_z_per_TPa": [7.09, 7.09, 6.11], "longitudinal_sound_speed_km_per_s": 5.2, "transverse_sound_speed_km_per_s": 3.02, "mean_sound_speed_km_per_s": 3.35, "debye_temperature_K": 345, "minimum_lattice_thermal_conductivity_W_per_m_K": 0.75}, "ground_state": {"method": "r²SCAN", "program": "dft", "energy_above_hull_meV_per_atom": 0, "magnetic_order": "none"}, "run_times": {"this_property": ["r²SCAN relaxation in a fixed cell for the elastic constants, 5 runs (14 atoms, 4×4×4 k-mesh): from 8 s (3 steps) to 49 s (4 steps) on 16 vCPUs, summing to 2.3 min."]}}